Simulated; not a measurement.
{"title": "Cl dissolved in Cu, between its sites and at its vacancies", "series": ["Cl in elemental metals, at vacancies", "Cl in elemental metals, between the sites", "Light impurities in Cu, at vacancies", "Light impurities in Cu, between the sites"], "method": "Plane-wave PAW DFT in VASP 6.6.1, in a neutral periodic cell of the ideal crystal, of fixed size, with no spin–orbit coupling. The supercells have no spin, though PBEsol tested the guest's main structures for a moment. The learned potentials PET-MAD-S 1.6 and PET-OMat-S 1.0 proposed structures and shaped the optimiser's steps, and give none of the values. r²SCAN relaxed them with quicker settings: a coarse 2×2×2 k-mesh, a smearing of 0.2 eV, a cutoff of 400 eV, and softer PAW datasets, some with fewer semicore shells. Those also gave the guest's force constants, by central differences with the host held still. Its final energies are single points at 500 eV, with the recommended or harder datasets, on a 6×6×6 mesh in the coarse mesh's density (Harris's energy), extrapolated from a smearing of 0.1 eV to none. For those each structure was given any symmetry that it had within 0.1 Å, and stretched to those datasets' lattice, which was relaxed at 800 eV. r²SCAN+rVV10, PBEsol and RPBE gave single points at those structures on the coarse mesh, stretched to each one's own lattice (for r²SCAN+rVV10 only to first order, by the pressure), and take r²SCAN's correction for the mesh and its force constants. Each relaxed its own gases and elements.", "search": "Each potential relaxed the guest from starts all over the crystal and within 2.8 Å of each vacancy, and shook the lowest forms. r²SCAN screened the unlike low ones by single points, and relaxed the likeliest. A lower form can be missed, and the guest meets no other defect or guest. Twenty random cases were searched again, harder and from another seed but with the same potentials. They gave no lower interstitial, and one trap that was 0.04 eV lower. ", "definitions": "A solution energy is that of putting one guest atom in the crystal, in the lowest form found, and is positive where that costs energy. It's static unless it has the zero-point energies, of the guest and the gas alone. At a vacancy the guest may take the empty site or lie beside it, and the removed atom joins the host. A binding energy is that gained when an interstitial guest meets a vacancy that is already there. A solubility is the guests per host atom in equilibrium with 1 bar of each named gas, for an ideal gas and guests that don't meet. Above about −2 it only says how far the guest's activity must fall for the solution to be dilute, and any compound that the guest forms with the host would cap it. Values at a temperature count the guest's own harmonic vibrations and its equivalent places, but not the host's vibrations, expansion, melting or changes of phase, which can be worth a decade or two. A relaxation volume is the defect's swelling of the crystal at a fixed shape: the rise in the cell's pressure times its volume, over the bulk modulus for an even scaling of the perfect crystal. A free crystal's can differ much where the crystal is anisotropic or its atoms shift under pressure, and a small one even in sign. The strain energy is roughly what the even swelling would release, and hasn't been taken off.", "known_errors": "We found no sound measurement for this sort of guest and host, so these values are unchecked. In tests, a still finer mesh moved solution and binding energies by up to 0.07 eV (6%) in eight cases, harder datasets at 600 eV by up to 0.04 eV (1%) in six, and a self-consistent density moved five solution energies by up to 0.03 eV (1%). Seventeen metals' vacancies were within 3% of a second program's. The fine mesh's own correction can be 0.6 eV (20 to 60%), so the other methods, which borrow it, aren't wholly independent. The cell's size wasn't tested. Relaxation volumes come from the coarse mesh, and were up to 12% off for five interstitials, and probably about 20% for copper's vacancy, though one doubtful test gave 50%.", "doubts": ["Some of these results are doubtful; see the notes after them."], "host": {"name": "Cu", "structure": "face-centred cubic", "space_group": "Fm-3m (225)", "r²SCAN lattice constants, Å": [3.574, 3.574, 3.574], "r²SCAN bulk modulus, under a uniform stretch with no relaxation, GPa": 162, "supercell": "108 sites, about 11 Å or more from their images"}, "forms": {"as an interstitial": {"solution energy, eV": {"from Cl₂ gas": {"static": {"r²SCAN": 4.06, "r²SCAN+rVV10": 4.12, "PBEsol": 4.08, "RPBE": 3.95}, "with zero-point energies": {"r²SCAN": 4.09, "r²SCAN+rVV10": 4.15, "PBEsol": 4.11, "RPBE": 3.98}}, "from HCl, leaving H₂": {"static": {"r²SCAN": 5.03, "r²SCAN+rVV10": 5.08, "PBEsol": 5.02, "RPBE": 4.86}, "with zero-point energies": {"r²SCAN": 5.04, "r²SCAN+rVV10": 5.09, "PBEsol": 5.02, "RPBE": 4.86}}}, "agreement": "r²SCAN, r²SCAN+rVV10, PBEsol and RPBE put the static solution energy from Cl₂ gas from 3.95 to 4.12 eV, a spread of 4% of r²SCAN's value.", "log₁₀ of the solubility in this form": {"under Cl₂": {"100 °C": {"r²SCAN": -59.9, "r²SCAN+rVV10": -60.7, "PBEsol": -60.2, "RPBE": -58.4}, "400 °C": {"r²SCAN": -35.2, "r²SCAN+rVV10": -35.7, "PBEsol": -35.4, "RPBE": -34.4}, "800 °C": {"r²SCAN": -23.8, "r²SCAN+rVV10": -24.1, "PBEsol": -23.9, "RPBE": -23.3}}, "under HCl and H₂": {"100 °C": {"r²SCAN": -73.2, "r²SCAN+rVV10": -73.9, "PBEsol": -73.0, "RPBE": -70.8}, "400 °C": {"r²SCAN": -42.8, "r²SCAN+rVV10": -43.2, "PBEsol": -42.7, "RPBE": -41.5}, "800 °C": {"r²SCAN": -28.7, "r²SCAN+rVV10": -28.9, "PBEsol": -28.6, "RPBE": -27.8}}}, "r²SCAN's lowest form": {"form": "The guest lies 1.58 Å from the nearest site, which is one of Cu.", "guest's nearest atoms' distances, Å": {"Cu": [2.13, 2.19, 2.19, 2.19, 2.19, 2.25]}, "guest's Bader charge, e": -0.67, "guest's Bader volume, Å³": 13.6, "quanta of the guest's vibrations, meV": [35, 35, 37], "relaxation volume, Å³": 27.6, "strain energy of the fixed cell, eV": 0.31, "atoms around the guest (x y z from it, Å)": "Cu 2.13 0.00 0.00; Cu -0.28 -2.17 0.00; Cu -0.28 0.00 -2.17; Cu -0.28 0.00 2.17; Cu -0.28 2.17 0.00; Cu -2.25 0.00 0.00; Cu 1.62 -1.82 -1.82; Cu 1.62 -1.82 1.82; Cu 1.62 1.82 -1.82; Cu 1.62 1.82 1.82; Cu -2.04 -1.83 -1.83; Cu -2.04 -1.83 1.83; Cu -2.04 1.83 -1.83; Cu -2.04 1.83 1.83"}}, "at a vacancy": {"lone vacancy's formation energy, eV": {"r²SCAN": 1.16, "r²SCAN+rVV10": 1.26, "PBEsol": 1.25, "RPBE": 0.95}, "solution energy, with the making of the vacancy, eV": {"from Cl₂ gas": {"static": {"r²SCAN": 1.65, "r²SCAN+rVV10": 1.58, "PBEsol": 1.63, "RPBE": 1.78}, "with zero-point energies": {"r²SCAN": 1.65, "r²SCAN+rVV10": 1.58, "PBEsol": 1.63, "RPBE": 1.78}}, "from HCl, leaving H₂": {"static": {"r²SCAN": 2.63, "r²SCAN+rVV10": 2.55, "PBEsol": 2.56, "RPBE": 2.69}, "with zero-point energies": {"r²SCAN": 2.6, "r²SCAN+rVV10": 2.52, "PBEsol": 2.53, "RPBE": 2.66}}}, "binding energy, eV": {"static": {"r²SCAN": 3.56, "r²SCAN+rVV10": 3.79, "PBEsol": 3.7, "RPBE": 3.11}, "with zero-point energies": {"r²SCAN": 3.6, "r²SCAN+rVV10": 3.83, "PBEsol": 3.73, "RPBE": 3.15}}, "agreement": "r²SCAN, r²SCAN+rVV10, PBEsol and RPBE put the static binding energy from 3.11 to 3.79 eV, a spread of 19% of r²SCAN's value.", "log₁₀ of the vacancies per host atom that would trap half of the guests": {"100 °C": {"r²SCAN": -49.5, "r²SCAN+rVV10": -52.6, "PBEsol": -51.3, "RPBE": -43.5}, "400 °C": {"r²SCAN": -28.0, "r²SCAN+rVV10": -29.8, "PBEsol": -29.0, "RPBE": -24.7}, "800 °C": {"r²SCAN": -18.1, "r²SCAN+rVV10": -19.2, "PBEsol": -18.7, "RPBE": -16.0}}, "log₁₀ of the solubility in this form, with vacancies in equilibrium": {"under Cl₂": {"100 °C": {"r²SCAN": -26.0, "r²SCAN+rVV10": -25.0, "PBEsol": -25.7, "RPBE": -27.8}, "400 °C": {"r²SCAN": -15.9, "r²SCAN+rVV10": -15.3, "PBEsol": -15.7, "RPBE": -16.9}, "800 °C": {"r²SCAN": -11.1, "r²SCAN+rVV10": -10.8, "PBEsol": -11.0, "RPBE": -11.8}}, "under HCl and H₂": {"100 °C": {"r²SCAN": -39.3, "r²SCAN+rVV10": -38.2, "PBEsol": -38.5, "RPBE": -40.2}, "400 °C": {"r²SCAN": -23.5, "r²SCAN+rVV10": -22.9, "PBEsol": -23.0, "RPBE": -24.0}, "800 °C": {"r²SCAN": -16.0, "r²SCAN+rVV10": -15.6, "PBEsol": -15.7, "RPBE": -16.3}}}, "in r²SCAN": {"form": "The guest is on a site of Cu, 0.0 Å from its centre.", "guest's nearest atoms' distances, Å": {"Cu": [2.62, 2.62, 2.62, 2.62, 2.62, 2.62, 2.62, 2.62, 2.62, 2.62, 2.62, 2.62]}, "guest's Bader charge, e": -0.6, "guest's Bader volume, Å³": 15.4, "quanta of the guest's vibrations, meV": [12, 12, 12], "relaxation volume, Å³": 9.2, "strain energy of the fixed cell, eV": 0.03, "atoms around the guest (x y z from it, Å)": "Cu 1.85 0.00 1.85; Cu 1.85 0.00 -1.85; Cu -1.85 0.00 1.85; Cu -1.85 0.00 -1.85; Cu 0.00 1.85 1.85; Cu 0.00 1.85 -1.85; Cu 1.85 1.85 0.00; Cu -1.85 1.85 0.00; Cu 0.00 -1.85 1.85; Cu 0.00 -1.85 -1.85; Cu 1.85 -1.85 0.00; Cu -1.85 -1.85 0.00"}}}, "notes_on_the_results": {"doubts": ["The fixed cell holds 0.31 eV of strain with the lowest interstitial, and in a larger one its energy would probably be lower by half of that or more."]}, "run_times": ["a perfect crystal, relaxed in r²SCAN in VASP, 3 runs (1 atoms): 43 to 139 s each on 32 vCPUs (AMD EPYC).", "a perfect crystal, relaxed in PBEsol in VASP, 2 runs (1 atoms): 47 to 59 s each on 32 vCPUs (AMD EPYC).", "a perfect crystal, relaxed in RPBE in VASP, 2 runs (1 atoms): 54 to 70 s each on 32 vCPUs (AMD EPYC, Intel Xeon).", "a perfect crystal, relaxed in r²SCAN+rVV10 in VASP, 2 runs (1 atoms): 77 to 83 s each on 32 vCPUs (Intel Xeon).", "a reference gas, relaxed in r²SCAN in VASP, with its vibrations, 3 runs (2 atoms): 197 to 272 s each on 16 vCPUs (AMD EPYC).", "a reference gas, relaxed in PBEsol in VASP, with its vibrations, 3 runs (2 atoms): 118 to 195 s each on 16 vCPUs (AMD EPYC).", "a reference gas, relaxed in RPBE in VASP, with its vibrations, 3 runs (2 atoms): 90 to 118 s each on 16 vCPUs (AMD EPYC).", "a reference gas, relaxed in r²SCAN+rVV10 in VASP, with its vibrations, 3 runs (2 atoms): 550 to 918 s each on 16 vCPUs (AMD EPYC).", "single points in r²SCAN and r²SCAN+rVV10 in VASP, with Bader charges by critic2, and r²SCAN's levels on the fine mesh, 5 runs (107 to 109 atoms): 1,511 to 2,549 s each on 32 vCPUs (AMD EPYC).", "a PBEsol single point in VASP, on the coarse mesh, 5 runs (107 to 109 atoms): 503 to 878 s each on 16 vCPUs (AMD EPYC).", "a RPBE single point in VASP, on the coarse mesh, 5 runs (107 to 109 atoms): 661 to 1,032 s each on 16 vCPUs (AMD EPYC).", "a search for forms and paths with the learned potential PET-MAD-S 1.6, which only proposes structures (109 atoms): 985 s on 8 vCPUs (AMD EPYC).", "a search for forms and paths with the learned potential PET-OMat-S 1.0, which only proposes structures (109 atoms): 342 s on 8 vCPUs (AMD EPYC).", "the choice of the next runs, with any further paths from the learned potential PET-MAD-S 1.6, 5 runs: 2 to 4 s each on 4 vCPUs (AMD EPYC, Intel Xeon).", "a r²SCAN single point in VASP, to screen a proposed structure, 13 runs (109 atoms): 503 to 992 s each on 16 vCPUs (AMD EPYC, Intel Xeon).", "a r²SCAN relaxation in VASP, with the guest's force constants, 4 runs (108 to 109 atoms): 2,113 to 3,905 s each on 32 vCPUs (AMD EPYC).", "a r²SCAN search for a saddle in VASP, with the guest's force constants and a descent to its ends, 2 runs (109 atoms): 3,922 to 4,318 s each on 32 vCPUs (AMD EPYC).", "PBEsol single points in VASP, with and without spin, 3 runs (108 to 109 atoms): 1,635 to 1,953 s each on 16 vCPUs (AMD EPYC, Intel Xeon).", "a search for single sites' forms with the learned potential PET-MAD-S 1.6, which only proposes structures (107 atoms): 219 s on 4 vCPUs (AMD EPYC).", "a search for single sites' forms with the learned potential PET-OMat-S 1.0, which only proposes structures (107 atoms): 109 s on 4 vCPUs (AMD EPYC).", "a r²SCAN relaxation in VASP (107 atoms): 879 s on 32 vCPUs (AMD EPYC).", "a search for the guest's forms at a vacancy with the learned potential PET-MAD-S 1.6, which only proposes structures (108 atoms): 269 s on 8 vCPUs (AMD EPYC).", "a search for the guest's forms at a vacancy with the learned potential PET-OMat-S 1.0, which only proposes structures (108 atoms): 148 s on 8 vCPUs (AMD EPYC)."]}